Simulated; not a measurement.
{"title": "Ordered monolayers of R–NH₂ (R = phenyl) on bare Ru(10-10)", "method": "Plane-wave PAW DFT in VASP 6.6.1, at 0 K with no vibrations. rev-vdW-DF2 relaxed the structures, and r²SCAN+rVV10, optB88-vdW and BEEF-vdW are single points on those. The three vdW-DFs use VASP's recommended PAW datasets at 500 eV, and r²SCAN+rVV10 harder ones at 600 eV. The single points have real-space projectors, a dipole correction and on a metal a finer mesh of k-points than the relaxations. Smearing is Gaussian, of 0.15 eV on a metal and otherwise 0.03, and energies are extrapolated to none. At each density, rigid molecules with extended chains were packed from random starts, the learned potential PET-MAD-S with D3 relaxed and varied the best of those, and DFT relaxed the lowest few. The free molecule is the lowest of up to four conformers, with its chain extended. Further searches started with a ring lying flat on the face, and at each density also with an upright molecule beside it. That one was free to leave the face.", "known_errors": "This kind of calculation missed our marks against measured monolayers, each of which was compared at its measured density, or else at the one with the lowest energy per molecule. For 33 layers the change of work function was off by 0.5 to 0.6 eV (69 to 87%, by the functional), mostly too negative, which is about as poor as guessing one value. Only 8 of those were measured from a clean face, and there rev-vdW-DF2 was off by 0.4 eV (56%). The tilts of 22 were off by 23° (109%), mostly too large. The thicknesses of 13 were off by 18%, and the densities of 18 by 19%, both mostly too small. The energies are unchecked. A second, harder search of 55 random layers found a packing over 0.1 eV lower for 3 of them, by up to 0.3 eV (16%). It moved their changes of work function, which depend strongly on the packing, by about 0.14 eV (12%) on average, and by up to 1.6 eV. Finer k-points moved 16 layers' energies by at most 0.02 eV (0.3% on average). The layer is a perfect crystal with at most three molecules in its cell, on a flat face. So small a cell can space the heads unevenly, which overstates a layer's crowding. A real layer has disordered chains, domains and pinholes, and may rebuild the face, as thiolates do on Cu, Ag and Au by binding adatoms. The search started from the stated form of the head, with acidic protons free to move, so another form may be lower. No barrier to forming the layer, or to its falling apart, was calculated. The energies leave out the entropy that a gas loses on binding, and any solvent, so they don't by themselves say which density forms. ", "face": {"name": "bare Ru(10-10)", "made": "The slab was cut from the bulk crystal, with 8 atomic layers. The lowest 4 are held at the bulk's places. It keeps the lattice constants of r²SCAN+rVV10, and was relaxed again in each layer's own cell.", "caveat": "In r²SCAN+rVV10 this slab is slightly lower with weak magnetic moments, which are probably an artefact of the functional. The values here are with no spin."}, "molecule": {"formula": "C₆H₇N", "smiles": "Nc1ccccc1", "R": "phenyl"}, "equation": "R–NH₂ → RNH₂*", "notation": "* marks what is on the face, and a negative energy is downhill from the clean face and the gas. A tilt is from the face's normal, and the thickness runs from the clean face's highest atom to each molecule's highest, both other than H, and is averaged over the cell's molecules. The change of work function is that of the vacuum level over the face, against that under the slab.", "layers": [{"molecules_per_nm²": 4.36, "area_per_molecule_Å²": 22.9, "molecules_in_the_cell": 2, "k_points": "6×6", "energy_of_the_equation_per_molecule_eV": {"rev-vdW-DF2": -1.77, "r²SCAN+rVV10": -1.97, "optB88-vdW": -1.71, "BEEF-vdW": -0.97}, "energy_per_area_in_rev-vdW-DF2_eV_per_nm²": -7.7, "change_of_work_function_eV": {"rev-vdW-DF2": -1.56, "r²SCAN+rVV10": -1.55, "optB88-vdW": -1.54, "BEEF-vdW": -1.43}, "work_function_of_the_clean_slab_eV": {"rev-vdW-DF2": 5.04, "r²SCAN+rVV10": 4.82, "optB88-vdW": 5.03, "BEEF-vdW": 4.95}, "tilt_of_each_tail_degrees": [81, 75], "thickness_Å": 3.8, "each_molecule's_bonds_to_the_face_Å": ["C–Ru 2.14, N–Ru 2.15, C–Ru 2.16, C–Ru 2.18, C–Ru 2.20, C–Ru 2.29, C–Ru 2.39, C–Ru 2.51", "none"], "packings_relaxed_with_the_potential": 78, "doubts": ["Some of these results are doubtful; see the notes after them."], "notes_on_the_results": {"doubts": ["Not every molecule has a bond to the face, going by distances.", "A ring has leant over, and binds the metal through its own carbons, so its values are unlike an upright layer's, which in BEEF-vdW is often the lower."]}}, {"molecules_per_nm²": 3.49, "area_per_molecule_Å²": 28.7, "molecules_in_the_cell": 2, "k_points": "4×8", "energy_of_the_equation_per_molecule_eV": {"rev-vdW-DF2": -1.7, "r²SCAN+rVV10": -1.9, "optB88-vdW": -1.71, "BEEF-vdW": -0.89}, "energy_per_area_in_rev-vdW-DF2_eV_per_nm²": -5.9, "change_of_work_function_eV": {"rev-vdW-DF2": -2.01, "r²SCAN+rVV10": -2.02, "optB88-vdW": -1.99, "BEEF-vdW": -1.89}, "work_function_of_the_clean_slab_eV": {"rev-vdW-DF2": 5.04, "r²SCAN+rVV10": 4.83, "optB88-vdW": 5.04, "BEEF-vdW": 4.96}, "tilt_of_each_tail_degrees": [50, 80], "thickness_Å": 4.1, "each_molecule's_bonds_to_the_face_Å": ["N–Ru 2.24", "C–Ru 2.11, N–Ru 2.21, C–Ru 2.25, C–Ru 2.30, C–Ru 2.58"], "packings_relaxed_with_the_potential": 80, "DFT's_other_packings_above_it_eV_per_molecule": [0.05, 0.09], "doubts": ["Some of these results are doubtful; see the notes after them."], "notes_on_the_results": {"doubts": ["A ring has leant over, and binds the metal through its own carbons, so its values are unlike an upright layer's, which in BEEF-vdW is often the lower."]}}], "between_the_densities": {"molecules_per_nm²_with_the_lowest_energy_per_molecule": {"rev-vdW-DF2": 4.36, "r²SCAN+rVV10": 4.36, "optB88-vdW": 3.49, "BEEF-vdW": 4.36}, "one_density_is_within_0.05_eV_of_the_lowest_in_every_method": true, "energy_of_each_added_molecule_eV": {"from 3.49 to 4.36 per nm²": {"rev-vdW-DF2": -2.1, "r²SCAN+rVV10": -2.3, "optB88-vdW": -1.7, "BEEF-vdW": -1.3}}, "note": "An added molecule's energy is a small difference between two layers, which magnifies their errors several times."}, "structure_of_one_layer": {"molecules_per_nm²": 3.49, "cell_Å": [[-10.788, 4.252, 0.0], [-2.697, -4.252, 0.0], [0.0, 0.0, 36.0]], "atoms_Å": ["Ru -2.70 -3.19 1.00 held", "Ru -1.35 -1.06 1.78 held", "Ru -12.14 1.06 3.34 held", "Ru -10.79 3.19 4.11 held", "Ru -10.77 1.07 5.72", "Ru -9.43 3.20 6.48", "Ru -9.45 1.07 8.00", "Ru -8.10 3.22 8.72", "Ru -10.79 1.06 1.00 held", "Ru -9.44 3.19 1.78 held", "Ru -9.44 1.06 3.34 held", "Ru -8.09 3.19 4.11 held", "Ru -8.08 1.06 5.72", "Ru -9.42 -1.08 6.49", "Ru -6.73 1.02 8.01", "Ru -8.14 -1.06 8.84", "Ru -8.09 1.06 1.00 held", "Ru -9.44 -1.06 1.78 held", "Ru -6.74 1.06 3.34 held", "Ru -8.09 -1.06 4.11 held", "Ru -5.39 1.06 5.73", "Ru -6.75 -1.08 6.51", "Ru -4.06 1.05 8.04", "Ru -5.37 -1.08 8.80", "Ru -5.39 1.06 1.00 held", "Ru -6.74 -1.06 1.78 held", "Ru -4.05 1.06 3.34 held", "Ru -5.39 -1.06 4.11 held", "Ru -2.70 1.07 5.73", "Ru -4.04 -1.07 6.50", "Ru -4.02 -3.20 8.02", "Ru -2.68 -1.04 8.75", "Ru -2.70 1.06 1.00 held", "Ru -4.05 -1.06 1.78 held", "Ru -4.05 -3.19 3.34 held", "Ru -2.70 -1.06 4.11 held", "Ru -2.69 -3.19 5.72", "Ru -1.35 -1.06 6.49", "Ru -12.15 1.10 8.03", "Ru -10.76 3.17 8.76", "N -5.19 -1.88 10.89", "C -4.34 -1.19 11.80", "C -4.86 -0.20 12.65", "C -4.02 0.49 13.53", "C -2.66 0.17 13.60", "C -2.14 -0.82 12.76", "C -2.97 -1.49 11.84", "H -4.82 -2.82 10.64", "H -6.13 -2.02 11.26", "H -5.92 0.04 12.62", "H -4.44 1.26 14.17", "H -2.00 0.69 14.30", "H -1.09 -1.10 12.85", "H -2.56 -2.26 11.17", "N 0.71 -1.10 10.86", "C 2.16 -0.92 10.90", "C 2.73 0.05 11.79", "C 4.09 0.06 12.02", "C 4.96 -0.88 11.38", "C 4.41 -2.01 10.71", "C 2.96 -2.07 10.53", "H 0.44 -2.02 11.23", "H 0.23 -0.36 11.39", "H 2.06 0.73 12.33", "H 4.52 0.79 12.71", "H 5.99 -0.90 11.72", "H 4.94 -2.97 10.72", "H 2.51 -3.06 10.48"]}, "run_times": ["rev-vdW-DF2 relaxation of a molecule in VASP, with the learned potential PET-MAD-S choosing the steps (14 atoms): 173 s on 32 vCPUs (AMD EPYC).", "single points of a molecule in VASP, in rev-vdW-DF2, optB88-vdW, BEEF-vdW (14 atoms): 214 s on 32 vCPUs (AMD EPYC).", "single points of a molecule in VASP, in r²SCAN+rVV10 (14 atoms): 139 s on 32 vCPUs (AMD EPYC).", "search over packings with the learned potential PET-MAD-S and D3, 6 runs (60 to 68 atoms): 226 to 408 s each on 32 vCPUs (AMD EPYC, Intel Xeon).", "rev-vdW-DF2 relaxation in VASP, with the learned potential PET-MAD-S choosing the steps, 8 runs (60 to 68 atoms): 1,287 to 8,592 s each on 32 vCPUs (AMD EPYC, Intel Xeon).", "rev-vdW-DF2 relaxation in VASP, with the learned potential PET-MAD-S choosing the steps, 8 runs (32 to 40 atoms): 1,561 to 3,150 s each on 16 vCPUs (AMD EPYC, Intel Xeon).", "single points in VASP, in rev-vdW-DF2, optB88-vdW, BEEF-vdW, 3 runs (60 to 68 atoms): 3,702 to 6,041 s each on 32 vCPUs (AMD EPYC, Intel Xeon).", "single points in VASP, in r²SCAN+rVV10, 4 runs (32 to 68 atoms): 4,328 to 7,014 s each on 32 vCPUs (AMD EPYC, Intel Xeon).", "single points in VASP, in rev-vdW-DF2, with spin, 2 runs (60 to 68 atoms): 1,229 to 2,017 s each on 32 vCPUs (AMD EPYC, Intel Xeon).", "single points in VASP, in rev-vdW-DF2, optB88-vdW, BEEF-vdW, 3 runs (32 to 40 atoms): 4,462 to 9,264 s each on 16 vCPUs (AMD EPYC)."]}